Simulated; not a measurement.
{"formula": "BaCu2F8", "space_group": "I-4", "property": "Bader charges", "method": {"name": "r²SCAN, with Bader's analysis of the density", "program": "our DFT code", "known_error": "In our tests on over 100 crystals, our DFT code's and VASP's mean charges of an element differed by 0.01 e in the median, and by about 0.3 e at most, in perchlorates, where our DFT code's match a calculation with all the electrons."}, "notes": ["A Bader charge is not an oxidation state: in a salt it's usually smaller, and in an alloy it also counts how the atoms share the space.", "Our own script averages the atoms' charges, and gives any maximum of the density on a bond between two like atoms of a non-metal or metalloid to those atoms.", "The remaining notes are on the crystal's structure and ground state.", "In our tests on oxides and fluorides of Cu or Ag that is beyond divalent, the gap in r²SCAN was typically 45 to 65% narrower than HSE06's, which may itself be too wide."], "caution": "The crystal's structure or ground state is in some doubt; see the notes after the results.", "structure": {"cell": {"a": 9.422, "c": 7.139}, "sites": [["Ba", "2a", 0, 0, 0], ["Ba", "2c", 0, 0.5, 0.25], ["Cu", "8g", 0.1611, 0.2127, 0.6198], ["F", "8g", 0.0139, 0.8211, 0.689], ["F", "8g", 0.0497, 0.7904, 0.2799], ["F", "8g", 0.1199, 0.6154, 0.9611], ["F", "8g", 0.1632, 0.2608, 0.0441]], "relaxed_in": "r²SCAN", "starting_structure": "a guess, made by putting other elements into another crystal's structure, and relaxing or resizing it with learned potentials"}, "values": {"mean_charges_e": {"Ba": 1.79, "Cu": 1.58, "F": -0.62}, "mean_basin_volumes_Å3": {"Ba": 22.9, "Cu": 10.0, "F": 14.3}}, "ground_state": {"method": "r²SCAN", "program": "our DFT code", "energy_above_hull_meV_per_atom": 63, "magnetic_order": "none"}, "notes_on_the_results": {"notes": ["The remaining notes are on the crystal's structure and ground state.", "Learned potentials relaxed some other structures of this formula and put them higher, and DFT didn't calculate them, so one may still be lower."]}, "run_times": {"this_property": ["Our DFT code, r²SCAN single point with Bader charges (22 atoms, 160 k-points): 16 s on 16 vCPUs (AMD EPYC)."]}}